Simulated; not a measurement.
{"formula": "Y8SiBi5", "space_group": "I-4", "property": "magnetic ground state among collinear orders", "method": {"name": "r²SCAN+rVV10", "program": "dft", "known_error": "On metals with no moment on V to Ni or in an f shell in our tests, it told rightly whether a magnet has a net moment or is an antiferromagnet in 4 of 7, gave moments to 7 of 18 that have no magnetic order, and made weak magnets' moments several times too large. Its competing phases and elements may have used any of our builds. Put on one zero, their energies agreed within 0.13 meV per atom in nine of ten, but about one magnetic run in fifty ended in another state."}, "notes": ["The moments are spins alone, and a site's is that within a sphere whose radius is about 0.4 of its atom's shortest bond.", "A label such as Y1 counts that element's sites, in the structure's order.", "The values with spin–orbit coupling rest on a further run, with no atom moved and the spins started along c. All the others leave it out.", "The polarisation is averaged over about 0.1 eV."], "caution": "Some of these results are doubtful; see the notes after them.", "values": {"magnetic_order": "ferromagnetic", "kind_of_order_is_decided_in_this_method": true, "net_moment_μB_per_formula_unit": 4.82, "magnetisation_T": 0.14, "site_moments_μB": {"Y1": 0.32, "Y2": 0.24, "Si": -0.08, "Bi1": -0.04, "Bi2": -0.04}, "spin_polarisation_at_fermi_level_percent": 50, "with_spin_orbit": {"sizes_of_spin_moments_μB": {"Y": 0.28}, "net_spin_moment_μB_per_formula_unit": 4.83}, "without_it_on_the_same_k_points": {"sizes_of_spin_moments_μB": {"Y": 0.28}, "net_spin_moment_μB_per_formula_unit": 4.78}, "list_of_orders": [{"order": "parallel spins", "energy_meV_per_magnetic_atom": 0}, {"order": "no moments", "energy_meV_per_magnetic_atom": 24}]}, "structure": {"cell": {"a": 9.209, "c": 9.377}, "sites": [["Y", "8g", 0.07, 0.1747, 0.2925], ["Y", "8g", 0.0731, 0.3026, 0.949], ["Si", "2a", 0, 0, 0], ["Bi", "2c", 0, 0.5, 0.25], ["Bi", "8g", 0.1178, 0.253, 0.6202]], "relaxed_in": "r²SCAN+rVV10", "starting_structure": "a guess, made by putting other elements into a known structure and scaling its cell"}, "ground_state": {"method": "r²SCAN+rVV10", "program": "dft", "energy_above_hull_meV_per_atom": 59}, "notes_on_the_results": {"notes": ["By their coarse meshes of k-points, the list's energies can be several meV off.", "DFT often gives a metal weak moments that the real one lacks, so this one's may not be real.", "This is the lowest state found from ten collinear starts. The list's distances and energies, per Y, are from rougher runs with fewer k-points, on the structure relaxed from parallel spins. With the two compared states relaxed and with the full k-points, the best other state lies 23 meV per Y higher.", "It isn't a half-metal: the minority spin has a gap of 0.43 eV, but the Fermi level lies 0.09 eV above it."]}}